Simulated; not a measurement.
{"formula": "CuPaS3", "space_group": "Cmcm", "property": "Bader charges", "method": {"name": "r²SCAN, with Bader's analysis of the density", "program": "our DFT code", "known_error": "In our tests on over 100 crystals, our DFT code's and VASP's mean charges of an element differed by 0.01 e in the median, and by about 0.3 e at most, in perchlorates, where our DFT code's match a calculation with all the electrons."}, "notes": ["A Bader charge is not an oxidation state: in a salt it's usually smaller, and in an alloy it also counts how the atoms share the space.", "Our own script averages the atoms' charges, and gives any maximum of the density on a bond between two like atoms of a non-metal or metalloid to those atoms.", "The values leave out spin–orbit coupling.", "The remaining notes are on the crystal's structure and ground state.", "Few compounds of Pa have been made, so a missing competing phase is likelier than usual.", "The ground state's two gaps alone don't show whether spin–orbit coupling has inverted the bands.", "r²SCAN puts Cu's and Ag's filled d levels too high, so such a compound's gap is typically 0.6 to 1.1 eV too narrow, and can close.", "With spin–orbit coupling a gap in r²SCAN is usually too narrow, unless the bands are inverted, so it needn't be nearer the real one than the gap without."], "caution": "The crystal's structure or ground state is in some doubt; see the notes after the results.", "structure": {"cell": {"a": 3.77, "b": 12.471, "c": 8.553}, "sites": [["Cu", "4c", 0, 0.0199, 0.25], ["Pa", "4c", 0, 0.7624, 0.25], ["S", "4c", 0, 0.4176, 0.25], ["S", "8f", 0, 0.1575, 0.07]], "relaxed_in": "r²SCAN", "starting_structure": "a guess, made by putting other elements into another crystal's structure, and relaxing or resizing it with learned potentials"}, "values": {"mean_charges_e": {"Cu": 0.58, "Pa": 2.29, "S": -0.96}, "mean_basin_volumes_Å3": {"Cu": 12.9, "Pa": 18.0, "S": 23.2}}, "ground_state": {"method": "r²SCAN", "program": "our DFT code", "energy_above_hull_meV_per_atom": 0, "magnetic_order": "none"}, "notes_on_the_results": {"notes": ["The remaining notes are on the crystal's structure and ground state.", "Learned potentials relaxed some other structures of this formula and put them higher, and DFT didn't calculate them, so one may still be lower."]}, "run_times": {"this_property": ["Our DFT code, r²SCAN single point with Bader charges (10 atoms, 240 k-points): 59 s on 4 vCPUs (Intel Xeon)."]}}